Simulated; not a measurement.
{"series": "Light impurities in Ti₃SiC₂, at Ti vacancies", "what_changes": "the guest", "about": "These values are gathered from the members' own records, and the series may have further members that aren't given here. A pair of members is compared in the methods that have both. The methods disagree on it if two put it in opposite orders, each by more than any stated margin, and it's otherwise too close to tell if one is within that margin. Signs are counted likewise. A percentage is null where the mean size is within the margin. Agreement between methods doesn't show that they're right.", "quantities": [{"quantity": "the static solution energy from the guest's element, with the removed atom going to its own pure element, in eV", "methods_and_checks": ["Calculated in VASP, in an ideal crystal, at r²SCAN's structures, which began from learned potentials' searches. The other methods are single points. We found no sound measurement for this sort of guest and host, so these values are unchecked."], "members": [{"member": "H", "note": "The guest's element is taken as H₂ gas. Ti has 2 kinds of site, and its lowest vacancy found is on the Wyckoff site 4f with or without the guest. That vacancy isn't a plain one: when alone a host atom takes another element's site, and with the guest a host atom takes another element's site.", "r²SCAN": 3.98, "r²SCAN+rVV10": 4.08, "PBEsol": 4.12, "RPBE": 3.98}, {"member": "B", "note": "The guest's element is taken as α-rhombohedral B. Ti has 2 kinds of site, and its lowest vacancy found is on the Wyckoff site 4f with or without the guest. That vacancy isn't a plain one: when alone a host atom takes another element's site.", "r²SCAN": 3.95, "r²SCAN+rVV10": 4.01, "PBEsol": 3.85, "RPBE": 3.64}, {"member": "N", "note": "The guest's element is taken as N₂ gas. In the lowest interstitial at least one of the host's atoms has left its own site, which may take a high barrier. The values assume that such an atom stays near, though it may go off altogether and leave the guest with a vacancy. By the quicker settings, the guest in the undisturbed crystal lies about 0.1 eV higher, and would have a higher solution energy, a stronger binding to vacancies and perhaps a lower barrier, by up to that much. Ti has 2 kinds of site, and its lowest vacancy found is on the Wyckoff site 4f with or without the guest. That vacancy isn't a plain one: when alone a host atom takes another element's site, and with the guest a host atom takes another element's site. Its own record lists a doubt.", "r²SCAN": 3.54, "r²SCAN+rVV10": 3.57, "PBEsol": 3.76, "RPBE": 3.83}, {"member": "O", "note": "The guest's element is taken as O₂ gas. In the lowest interstitial at least one of the host's atoms has left its own site, which may take a high barrier. The values assume that such an atom stays near, though it may go off altogether and leave the guest with a vacancy. Ti has 2 kinds of site, and its lowest vacancy found is on the Wyckoff site 4f with or without the guest. That vacancy isn't a plain one: when alone a host atom takes another element's site, and with the guest a host atom takes another element's site. Its own record lists a doubt.", "r²SCAN": 0.8, "r²SCAN+rVV10": 0.81, "PBEsol": 1.11, "RPBE": 1.19}, {"member": "F", "note": "The guest's element is taken as F₂ gas. Ti has 2 kinds of site, and its lowest vacancy found is on the Wyckoff site 4f with or without the guest. That vacancy isn't a plain one: when alone a host atom takes another element's site, and with the guest a host atom takes another element's site.", "r²SCAN": 0.3, "r²SCAN+rVV10": 0.34, "PBEsol": 0.81, "RPBE": 0.78}, {"member": "Cl", "note": "The guest's element is taken as Cl₂ gas. In the lowest interstitial at least one of the host's atoms has left its own site, which may take a high barrier. The values assume that such an atom stays near, though it may go off altogether and leave the guest with a vacancy. By the quicker settings, the guest in the undisturbed crystal lies about 8.7 eV higher, and would have a higher solution energy, a stronger binding to vacancies and perhaps a lower barrier, by up to that much. Ti has 2 kinds of site, and its lowest vacancy found is on the Wyckoff site 4f with or without the guest. That vacancy isn't a plain one: when alone a host atom takes another element's site, and with the guest a host atom takes another element's site. Its own record lists a doubt.", "r²SCAN": 3.07, "r²SCAN+rVV10": 3.0, "PBEsol": 3.14, "RPBE": 3.39}], "agreement": {"margin": 0.03, "all methods": {"on_each_member's_sign": {"agree": 6, "disagree": 0}, "on_each_pair's_order": {"agree": 13, "disagree": 1, "too_close_to_tell": 1}}, "r²SCAN+rVV10 against r²SCAN": {"on_each_member's_sign": {"agree": 6, "disagree": 0}, "on_each_pair's_order": {"agree": 14, "disagree": 0, "too_close_to_tell": 1}, "mean_difference": 0.0283, "mean_absolute_difference_as_percent_of_the_mean_size": 2.0, "mean_absolute_difference_in_changes_between_members_as_percent_of_their_mean_size": 3.6}, "PBEsol against r²SCAN": {"on_each_member's_sign": {"agree": 6, "disagree": 0}, "on_each_pair's_order": {"agree": 14, "disagree": 0, "too_close_to_tell": 1}, "mean_difference": 0.192, "mean_absolute_difference_as_percent_of_the_mean_size": 8.6, "mean_absolute_difference_in_changes_between_members_as_percent_of_their_mean_size": 13.6}, "RPBE against r²SCAN": {"on_each_member's_sign": {"agree": 6, "disagree": 0}, "on_each_pair's_order": {"agree": 13, "disagree": 1, "too_close_to_tell": 1}, "mean_difference": 0.195, "mean_absolute_difference_as_percent_of_the_mean_size": 11.4, "mean_absolute_difference_in_changes_between_members_as_percent_of_their_mean_size": 18.2}}}, {"quantity": "the static binding energy of an interstitial guest to the vacancy, positive where they attract, in eV", "methods_and_checks": ["Calculated in VASP, in an ideal crystal, at r²SCAN's structures, which began from learned potentials' searches. The other methods are single points. We found no sound measurement for this sort of guest and host, so these values are unchecked."], "members": [{"member": "H", "note": "Ti has 2 kinds of site, and its lowest vacancy found is on the Wyckoff site 4f with or without the guest. That vacancy isn't a plain one: when alone a host atom takes another element's site, and with the guest a host atom takes another element's site.", "r²SCAN": 1.33, "r²SCAN+rVV10": 1.35, "PBEsol": 1.18, "RPBE": 1.19}, {"member": "B", "note": "Ti has 2 kinds of site, and its lowest vacancy found is on the Wyckoff site 4f with or without the guest. That vacancy isn't a plain one: when alone a host atom takes another element's site.", "r²SCAN": 1.15, "r²SCAN+rVV10": 1.22, "PBEsol": 1.38, "RPBE": 1.24}, {"member": "N", "note": "In the lowest interstitial at least one of the host's atoms has left its own site, which may take a high barrier. The values assume that such an atom stays near, though it may go off altogether and leave the guest with a vacancy. By the quicker settings, the guest in the undisturbed crystal lies about 0.1 eV higher, and would have a higher solution energy, a stronger binding to vacancies and perhaps a lower barrier, by up to that much. Ti has 2 kinds of site, and its lowest vacancy found is on the Wyckoff site 4f with or without the guest. That vacancy isn't a plain one: when alone a host atom takes another element's site, and with the guest a host atom takes another element's site. Its own record lists a doubt.", "r²SCAN": 0.29, "r²SCAN+rVV10": 0.31, "PBEsol": 0.26, "RPBE": 0.31}, {"member": "O", "note": "In the lowest interstitial at least one of the host's atoms has left its own site, which may take a high barrier. The values assume that such an atom stays near, though it may go off altogether and leave the guest with a vacancy. Ti has 2 kinds of site, and its lowest vacancy found is on the Wyckoff site 4f with or without the guest. That vacancy isn't a plain one: when alone a host atom takes another element's site, and with the guest a host atom takes another element's site. Its own record lists a doubt.", "r²SCAN": 1.38, "r²SCAN+rVV10": 1.44, "PBEsol": 1.31, "RPBE": 1.34}, {"member": "F", "note": "Ti has 2 kinds of site, and its lowest vacancy found is on the Wyckoff site 4f with or without the guest. That vacancy isn't a plain one: when alone a host atom takes another element's site, and with the guest a host atom takes another element's site.", "r²SCAN": 2.26, "r²SCAN+rVV10": 2.35, "PBEsol": 2.32, "RPBE": 2.11}, {"member": "Cl", "note": "In the lowest interstitial at least one of the host's atoms has left its own site, which may take a high barrier. The values assume that such an atom stays near, though it may go off altogether and leave the guest with a vacancy. By the quicker settings, the guest in the undisturbed crystal lies about 8.7 eV higher, and would have a higher solution energy, a stronger binding to vacancies and perhaps a lower barrier, by up to that much. Ti has 2 kinds of site, and its lowest vacancy found is on the Wyckoff site 4f with or without the guest. That vacancy isn't a plain one: when alone a host atom takes another element's site, and with the guest a host atom takes another element's site. Its own record lists a doubt.", "r²SCAN": 2.88, "r²SCAN+rVV10": 2.99, "PBEsol": 3.13, "RPBE": 2.81}], "agreement": {"margin": 0.03, "all methods": {"on_each_member's_sign": {"agree": 6, "disagree": 0}, "on_each_pair's_order": {"agree": 13, "disagree": 2}}, "r²SCAN+rVV10 against r²SCAN": {"on_each_member's_sign": {"agree": 6, "disagree": 0}, "on_each_pair's_order": {"agree": 15, "disagree": 0}, "mean_difference": 0.0617, "mean_absolute_difference_as_percent_of_the_mean_size": 4.0, "mean_absolute_difference_in_changes_between_members_as_percent_of_their_mean_size": 4.1}, "PBEsol against r²SCAN": {"on_each_member's_sign": {"agree": 6, "disagree": 0}, "on_each_pair's_order": {"agree": 13, "disagree": 2}, "mean_difference": 0.0483, "mean_absolute_difference_as_percent_of_the_mean_size": 8.5, "mean_absolute_difference_in_changes_between_members_as_percent_of_their_mean_size": 18.3}, "RPBE against r²SCAN": {"on_each_member's_sign": {"agree": 6, "disagree": 0}, "on_each_pair's_order": {"agree": 14, "disagree": 1}, "mean_difference": -0.0483, "mean_absolute_difference_as_percent_of_the_mean_size": 5.5, "mean_absolute_difference_in_changes_between_members_as_percent_of_their_mean_size": 10.5}}}]}